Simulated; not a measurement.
{"material": "R-3c Al₂O₃(0001) on P-4m2 AlInP₂(100) [zincblende (110)]", "family": "junctions of semiconductors and insulators", "design": {"substrate": "AlInP2", "film": "Al2O3", "fit": 1}, "method": "One abrupt interface between two stoichiometric slabs in vacuum, at 0 K, with the film strained to the substrate. Indices are on the axes of each space group's standard setting. Each crystal was relaxed beforehand in r²SCAN+rVV10 in VASP. The learned potential PET-MAD ranked its faces and endings, and with D3 chose the arrangement, and but for magnetic metals and some other magnets set the film's thinning and inner displacements and each slab's far face, which DFT holds as they are. r²SCAN+rVV10 in our DFT code (PAW, 480 eV, dipole correction) relaxed up to 6 Å on each side of the interface, and the same atoms of each slab alone, for up to three pairs of endings. The values are those of the pair with the highest work of separation less the cost of its two cuts, which is the potential's less what the bare slabs gain in DFT. Band edges are those of the unstrained bulk crystals in HSE06, plus any spin–orbit shift from r²SCAN in VASP, lined up by the atoms' potentials in each slab's middle, and followed to the interface along any field there.", "check_against_measurements": {"summary": "The valence offsets were compared with published measurements on 103 pairs, whatever face was measured, and the conduction offsets on 40, many of them derived from measured gaps. They were 0.91 and 0.93 eV off (root mean square). Half of the valence offsets were within 0.38 eV, but 19 missed by over 1 eV, and the worst by 3.9 eV. Sorted afterwards, those with a face that is said to be made neutral by a partly filled plane, or with a warning of a field, did no better than predicting no change, and those with a gap of over 6 eV were about 1.2 eV off. The work and the dipole are unchecked. About a fifth of the library was added after this comparison: most of its magnets, ordered alloys and semimetals, every crystal of over 24 atoms, and those with Pr, Nd or a noble gas.", "properties": {"valence offset": {"bar": "missed, with a mean error in a change of 0.92 eV, against a bar of 0.35 and 1.76 for predicting no change", "least_change_taken_as_resolved": "0.95 eV"}, "conduction offset": {"bar": "missed, with a mean error in a change of 0.70 eV, against a bar of 0.35 and 1.42 for predicting no change", "least_change_taken_as_resolved": "0.95 eV"}}}, "known_limit": "Our DFT code often warns that a k-mesh, which is shifted off Γ, lacks the crystal's symmetry. For 107 bulk crystals with that warning, the HSE06 gaps were within 0.1 eV of VASP's. Its effect on the slabs is untested.", "warnings": ["Under this face, AlInP₂'s ordered cell has planes with unlike shares of In and Al, where a random alloy's are alike. So its bare levels and the values belong to this ordering and ending, and needn't be the alloy's.", "AlInP₂ is a small ordered cell, which stands for a crystal whose mixed atoms are usually disordered. Its gap and band edges may differ from a random one's by a few tenths of an eV.", "Nothing tests how far the two crystals would react in time, or whether this interface could be grown. Other faces, endings or oxygen contents can give very different values."], "caution": "Some of these results are doubtful; see the notes after them.", "substrate": {"formula": "AlInP2", "space_group": "P-4m2", "lattice_lengths_A": [4.0, 4.0, 5.688], "face": "(100)", "cells_in_the_ending": 1, "outer_planes_before_relaxing": "AlP, InP at 2.0 Å", "on_the_relaxed_bare_face": "each element's outermost atom lies at a depth of 0.0 Å for P, 0.7 Å for Al and 2.1 Å for In", "hse06_gap_eV": 2.19, "r2scan_rvv10_gap_without_spin_orbit_coupling_eV": 1.84, "spin_orbit_coupling_included": true, "bare_ionisation_energy_eV": 5.96, "bare_electron_affinity_eV": 3.77}, "film": {"formula": "Al2O3", "space_group": "R-3c", "lattice_lengths_A": [4.749, 4.749, 12.952], "face": "(0001)", "cells_in_the_ending": 1, "outer_planes_before_relaxing": "Al, O₃ at 0.8 Å, Al at 1.7 Å, Al at 2.2 Å", "on_the_relaxed_bare_face": "each element's outermost atom lies at a depth of 0.0 Å for Al and 0.2 Å for O", "note": "The lattice lengths are the unstrained crystal's, and the bare levels the strained film's.", "hse06_gap_eV": 8.2, "r2scan_rvv10_gap_without_spin_orbit_coupling_eV": 7.18, "spin_orbit_coupling_included": false, "bare_ionisation_energy_eV": 6.8, "bare_electron_affinity_eV": -1.4}, "fit": "5 cells of Al₂O₃(0001) on 4 of AlInP₂(100), with [10-10] along [010], in 91.0 Å² and 280 atoms; the film is strained by −2.8% and −4.2% in the plane and +1.8% along its normal", "values": {"valence_offset_eV": -2.15, "conduction_offset_eV": 3.86, "work_of_separation_J_per_m2": 1.25, "shortest_distance_across_A": 1.7, "interface_dipole_eV": -1.31, "alignment": "straddling (type I), with the lower conduction edge in AlInP₂ and the higher valence edge in AlInP₂"}, "standard_errors": {}, "definitions": {"valence_offset_eV": "The film's valence edge less the substrate's.", "conduction_offset_eV": "The film's conduction edge less the substrate's.", "work_of_separation_J_per_m2": "The energy to part the interface into two relaxed slabs, with the film still strained.", "shortest_distance_across_A": "The shortest distance between an atom of the substrate and one of the film.", "interface_dipole_eV": "How far joining raises the film's levels against the substrate's, from where a common vacuum level puts them."}, "search": ["the learned potential PET-MAD, with D3's dispersion, relaxed 32 placings of 2 pairs of endings, and has a work of separation of 1.22 J/m² for this one", "AlInP₂ ends, before relaxing and in one cell of its face, in AlP, InP at 2.0 Å", "Al₂O₃ ends, before relaxing and in one cell of its face, in Al, O₃ at 0.8 Å, Al at 1.7 Å, Al at 2.2 Å", "AlInP₂'s indices are on its ordered cell's axes, and its (100) is the (110) face of its parent zincblende"], "other_endings": ["in the same DFT with AlInP₂ ending in InP, AlP at 2.0 Å, which ranks 0.15 J/m² behind: valence offset −2.82 eV, conduction offset +3.19 eV, dipole −1.80 eV and work of separation 1.10 J/m², with a bare ionisation energy of 5.78 eV for AlInP₂ and O–In nearest across (its joined cell's furthest atom, of Al, moved 1.49 Å; less sure, for a rearranged joined cell)"], "bonding": "shortest distance across 1.70 Å (O–Al, the film's atom first); contacts within 1.17 times their covalent radii and 0.7 Å of both atoms' shortest: O–Al 2.2 per nm² at 1.70–1.71 Å, Al–P 4.4 per nm² at 2.35–2.56 Å", "structure": {"cell_A": [[-7.999, 0.0, 0.0], [-4.0, -11.376, 0.0], [0.0, 0.0, 50.4]], "symbols": "In P Al P In P Al P In P Al P In P Al P In P Al P In P Al P In P Al P In P Al P In P Al P In P Al P In P Al P In P Al P In P Al P In P Al P In P Al P In P Al P In P Al P In P Al P In P Al P In P Al P Al O O O Al Al O O O Al Al O O O Al Al O O O Al Al O O O Al Al O O O Al Al O O O Al Al O O O Al Al O O O Al Al O O O Al Al O O O Al Al O O O Al Al O O O Al Al O O O Al Al O O O Al Al O O O Al Al O O O Al Al O O O Al Al O O O Al Al O O O Al Al O O O Al Al O O O Al Al O O O Al Al O O O Al Al O O O Al Al O O O Al Al O O O Al Al O O O Al Al O O O Al Al O O O Al Al O O O Al Al O O O Al Al O O O Al Al O O O Al Al O O O Al Al O O O Al Al O O O Al Al O O O Al Al O O O Al Al O O O Al", "substrate_atoms": 80, "positions_from_the_learned_potential_A": [[-8.01, -6.11, 7.39], [-6.0, -1.75, 6.81], [-6.0, -2.87, 8.89], [-8.0, -4.16, 8.94], [-8.0, -5.71, 10.98], [-6.0, -1.58, 10.94], [-6.0, -2.84, 12.95], [-8.0, -4.14, 12.95], [-8.0, -5.69, 14.95], [-6.0, -1.55, 14.95], [-6.0, -2.84, 16.95], [-8.0, -4.14, 16.95], [-8.0, -5.69, 18.95], [-6.0, -1.55, 18.95], [-6.01, -2.84, 20.92], [-8.0, -4.16, 21.03], [-8.01, -5.91, 22.94], [-5.94, -1.49, 22.91], [-6.01, -3.2, 24.45], [-7.99, -4.3, 24.98], [-4.01, -6.11, 7.39], [-2.0, -1.75, 6.81], [-2.0, -2.87, 8.89], [-4.0, -4.16, 8.94], [-4.0, -5.71, 10.98], [-2.0, -1.58, 10.94], [-2.0, -2.84, 12.95], [-4.0, -4.14, 12.95], [-4.0, -5.69, 14.95], [-2.0, -1.55, 14.95], [-2.0, -2.84, 16.95], [-4.0, -4.14, 16.95], [-4.0, -5.69, 18.95], [-2.0, -1.55, 18.95], [-1.99, -2.84, 20.92], [-4.0, -4.09, 20.91], [-4.01, -5.67, 22.85], [-2.05, -1.49, 22.9], [-1.97, -3.19, 24.44], [-3.98, -4.19, 25.11], [-4.01, -0.42, 7.39], [-6.0, -7.44, 6.81], [-6.0, -8.56, 8.89], [-8.0, -9.85, 8.94], [-4.0, -0.02, 10.98], [-6.0, -7.27, 10.94], [-6.0, -8.53, 12.95], [-8.0, -9.83, 12.95], [-4.0, 0.0, 14.95], [-6.0, -7.24, 14.95], [-6.0, -8.53, 16.95], [-8.0, -9.83, 16.95], [-4.0, 0.0, 18.95], [-6.0, -7.24, 18.95], [-5.99, -8.57, 20.91], [-8.01, -9.85, 21.02], [-8.0, -11.21, 23.21], [-5.92, -7.27, 22.87], [-5.78, -8.45, 24.96], [-8.0, -9.42, 25.02], [-8.01, -0.42, 7.39], [-10.0, -7.44, 6.81], [-10.0, -8.56, 8.89], [-4.0, -9.85, 8.94], [-8.0, -0.02, 10.98], [-10.0, -7.27, 10.94], [-10.0, -8.53, 12.95], [-4.0, -9.83, 12.95], [0.0, 0.0, 14.95], [-10.0, -7.24, 14.95], [-10.0, -8.53, 16.95], [-4.0, -9.83, 16.95], [0.0, 0.0, 18.95], [-10.0, -7.24, 18.95], [-10.01, -8.56, 20.93], [-4.0, -9.87, 20.96], [-11.99, -11.37, 23.01], [-10.1, -7.27, 22.9], [-10.21, -8.47, 25.0], [-4.01, -10.09, 25.09], [-4.05, -2.32, 43.59], [-2.6, -1.55, 43.33], [-5.47, -1.49, 43.32], [-8.09, -10.79, 43.32], [-2.72, -0.05, 42.38], [-5.38, -4.61, 42.14], [-1.47, -0.78, 41.12], [-6.71, -10.01, 41.12], [-3.97, -0.76, 41.13], [-4.06, -2.34, 40.23], [-2.71, -0.06, 39.8], [-5.28, -1.63, 38.92], [-4.05, -3.74, 38.92], [-2.82, -1.63, 38.92], [-5.39, -0.06, 38.04], [-4.04, -2.33, 37.6], [-4.15, -0.76, 36.72], [-5.38, -3.2, 36.72], [-6.61, -9.86, 36.72], [-2.72, -0.06, 35.84], [-1.38, -2.33, 35.4], [-7.95, -10.73, 34.52], [-2.71, -1.47, 34.52], [-5.48, -10.73, 34.52], [-4.05, -2.33, 33.64], [-2.71, -0.06, 33.2], [-2.82, -3.04, 32.32], [-4.05, -0.92, 32.32], [-5.28, -3.03, 32.33], [-5.38, -0.08, 31.42], [-4.03, -2.34, 30.96], [-2.62, -1.6, 30.08], [-5.38, -1.49, 30.07], [-8.12, -10.73, 30.09], [-2.7, -0.06, 29.03], [-1.33, -2.31, 28.79], [-1.39, -0.75, 27.9], [-6.59, -9.9, 27.97], [-4.0, -0.69, 27.84], [-4.03, -2.35, 27.46], [-0.06, -0.05, 43.59], [-10.6, -10.65, 43.33], [-5.47, -10.59, 43.32], [-4.09, -8.51, 43.32], [-10.72, -9.16, 42.38], [-1.38, -2.33, 42.14], [-9.47, -9.88, 41.12], [-10.71, -7.73, 41.12], [-3.97, -9.87, 41.13], [-0.06, -0.06, 40.23], [-10.71, -9.16, 39.8], [-5.28, -10.73, 38.92], [-8.05, -1.47, 38.92], [-10.82, -10.73, 38.92], [-5.39, -9.16, 38.04], [-0.04, -0.06, 37.6], [-4.15, -9.86, 36.72], [-1.38, -0.92, 36.72], [-10.61, -7.58, 36.72], [-10.72, -9.16, 35.84], [-5.38, -0.06, 35.4], [-3.95, -8.46, 34.52], [-10.71, -10.57, 34.52], [-9.48, -8.46, 34.52], [-0.05, -0.06, 33.64], [-10.71, -9.16, 33.2], [-6.82, -0.76, 32.32], [-4.05, -10.02, 32.32], [-1.28, -0.76, 32.33], [-5.38, -9.17, 31.5], [-0.05, -0.11, 31.01], [-10.62, -10.75, 30.18], [-5.39, -10.59, 30.18], [-4.13, -8.41, 30.1], [-10.72, -9.26, 29.27], [-5.38, -0.05, 28.79], [-9.52, -9.79, 28.02], [-10.53, -7.29, 26.21], [-3.97, -9.6, 28.01], [-4.02, -11.22, 27.28], [-4.05, -6.87, 43.59], [-2.6, -6.1, 43.33], [-5.47, -6.04, 43.32], [-4.09, -3.96, 43.32], [-2.72, -4.6, 42.38], [-5.38, -9.16, 42.14], [-9.47, -5.33, 41.12], [-2.71, -3.18, 41.12], [-3.97, -5.32, 41.13], [-4.06, -6.89, 40.23], [-2.71, -4.61, 39.8], [-5.28, -6.18, 38.92], [-4.05, -8.29, 38.92], [-2.82, -6.18, 38.92], [-5.39, -4.61, 38.04], [-4.04, -6.89, 37.6], [-4.15, -5.31, 36.72], [-5.38, -7.75, 36.72], [-2.61, -3.03, 36.72], [-2.72, -4.61, 35.84], [-9.38, -6.88, 35.4], [-3.95, -3.91, 34.52], [-2.71, -6.02, 34.52], [-1.48, -3.91, 34.52], [-4.05, -6.88, 33.64], [-2.71, -4.61, 33.2], [-2.82, -7.59, 32.32], [-4.05, -5.47, 32.32], [-5.28, -7.58, 32.33], [-5.39, -4.6, 31.42], [-4.03, -6.85, 31.0], [-2.61, -6.22, 30.08], [-5.4, -6.06, 30.14], [-4.11, -3.94, 30.1], [-2.7, -4.63, 29.05], [-9.28, -6.85, 28.91], [-9.45, -5.43, 27.94], [-2.63, -3.17, 27.89], [-3.99, -5.48, 28.01], [-3.96, -6.38, 26.54], [-8.05, -9.15, 43.59], [-6.6, -8.38, 43.33], [-9.47, -8.31, 43.32], [-8.09, -6.24, 43.32], [-6.72, -6.88, 42.38], [-5.38, -0.06, 42.14], [-5.47, -7.6, 41.12], [-6.71, -5.46, 41.12], [-7.97, -7.59, 41.13], [-8.06, -9.16, 40.23], [-6.71, -6.88, 39.8], [-9.28, -8.46, 38.92], [-8.05, -10.57, 38.92], [-6.82, -8.46, 38.92], [-9.39, -6.88, 38.04], [-8.04, -9.16, 37.6], [-8.15, -7.59, 36.72], [-9.38, -10.02, 36.72], [-6.61, -5.31, 36.72], [-6.72, -6.89, 35.84], [-5.38, -9.16, 35.4], [-7.95, -6.18, 34.52], [-6.71, -8.29, 34.52], [-5.48, -6.18, 34.52], [-8.05, -9.16, 33.64], [-6.71, -6.89, 33.2], [-6.82, -9.86, 32.32], [-8.05, -7.75, 32.32], [-9.28, -9.86, 32.33], [-9.39, -6.87, 31.47], [-8.04, -9.17, 30.99], [-6.58, -8.4, 30.12], [-9.42, -8.29, 30.12], [-8.15, -6.18, 30.2], [-6.79, -6.81, 29.25], [-5.36, -9.23, 28.99], [-5.38, -7.25, 26.11], [-6.63, -5.53, 27.99], [-7.95, -7.61, 28.03], [-8.03, -9.21, 27.35], [-8.05, -4.6, 43.59], [-6.6, -3.83, 43.33], [-1.47, -3.76, 43.32], [-8.09, -1.69, 43.32], [-6.72, -2.33, 42.38], [-9.38, -6.88, 42.14], [-5.47, -3.05, 41.12], [-6.71, -0.91, 41.12], [-7.97, -3.04, 41.13], [-8.06, -4.61, 40.23], [-6.71, -2.33, 39.8], [-9.28, -3.91, 38.92], [-8.05, -6.02, 38.92], [-6.82, -3.91, 38.92], [-1.39, -2.33, 38.04], [-8.04, -4.61, 37.6], [-8.15, -3.04, 36.72], [-9.38, -5.47, 36.72], [-6.61, -0.76, 36.72], [-6.72, -2.34, 35.84], [-5.38, -4.61, 35.4], [-7.95, -1.63, 34.52], [-6.71, -3.74, 34.52], [-5.48, -1.63, 34.52], [-8.05, -4.61, 33.64], [-6.71, -2.33, 33.2], [-6.82, -5.31, 32.32], [-8.05, -3.2, 32.32], [-9.28, -5.31, 32.33], [-1.4, -2.34, 31.4], [-8.04, -4.55, 31.0], [-6.6, -3.89, 30.12], [-1.4, -3.76, 30.12], [-8.12, -1.65, 30.12], [-6.72, -2.33, 29.03], [-5.34, -4.65, 28.83], [-5.47, -3.13, 27.88], [-6.7, -0.81, 27.89], [-7.98, -3.07, 27.95], [-8.0, -4.68, 27.35]], "relaxed_positions_A": [[-8.01, -6.11, 7.39], [-6.0, -1.75, 6.81], [-6.0, -2.87, 8.89], [-8.0, -4.16, 8.94], [-8.0, -5.71, 10.98], [-6.0, -1.58, 10.94], [-6.0, -2.84, 12.95], [-8.0, -4.14, 12.95], [-8.0, -5.69, 14.95], [-6.0, -1.55, 14.95], [-6.0, -2.84, 16.95], [-8.0, -4.14, 16.95], [-8.0, -5.69, 18.95], [-6.0, -1.55, 18.95], [-6.01, -2.84, 20.94], [-8.0, -4.17, 21.03], [-8.01, -5.89, 22.97], [-5.94, -1.51, 22.94], [-5.99, -3.19, 24.53], [-7.99, -4.29, 25.02], [-4.01, -6.11, 7.39], [-2.0, -1.75, 6.81], [-2.0, -2.87, 8.89], [-4.0, -4.16, 8.94], [-4.0, -5.71, 10.98], [-2.0, -1.58, 10.94], [-2.0, -2.84, 12.95], [-4.0, -4.14, 12.95], [-4.0, -5.69, 14.95], [-2.0, -1.55, 14.95], [-2.0, -2.84, 16.95], [-4.0, -4.14, 16.95], [-4.0, -5.69, 18.95], [-2.0, -1.55, 18.95], [-1.99, -2.83, 20.93], [-4.0, -4.09, 20.9], [-4.01, -5.68, 22.84], [-2.05, -1.51, 22.94], [-1.98, -3.19, 24.52], [-3.98, -4.27, 25.07], [-4.01, -0.42, 7.39], [-6.0, -7.44, 6.81], [-6.0, -8.56, 8.89], [-8.0, -9.85, 8.94], [-4.0, -0.02, 10.98], [-6.0, -7.27, 10.94], [-6.0, -8.53, 12.95], [-8.0, -9.83, 12.95], [-4.0, 0.0, 14.95], [-6.0, -7.24, 14.95], [-6.0, -8.53, 16.95], [-8.0, -9.83, 16.95], [-4.0, 0.0, 18.95], [-6.0, -7.24, 18.95], [-6.0, -8.57, 20.93], [-8.0, -9.88, 21.03], [-8.0, -11.22, 23.24], [-5.93, -7.28, 22.88], [-5.78, -8.44, 25.0], [-8.0, -9.41, 25.03], [-8.01, -0.42, 7.39], [-10.0, -7.44, 6.81], [-10.0, -8.56, 8.89], [-4.0, -9.85, 8.94], [-8.0, -0.02, 10.98], [-10.0, -7.27, 10.94], [-10.0, -8.53, 12.95], [-4.0, -9.83, 12.95], [0.0, 0.0, 14.95], [-10.0, -7.24, 14.95], [-10.0, -8.53, 16.95], [-4.0, -9.83, 16.95], [0.0, 0.0, 18.95], [-10.0, -7.24, 18.95], [-10.01, -8.56, 20.94], [-4.0, -9.88, 20.97], [-11.99, -11.39, 23.02], [-10.09, -7.28, 22.92], [-10.21, -8.46, 25.04], [-4.01, -10.09, 25.11], [-4.05, -2.3, 43.62], [-2.6, -1.53, 43.35], [-5.47, -1.46, 43.35], [-8.09, -10.77, 43.35], [-2.72, -0.03, 42.41], [-5.38, -4.58, 42.17], [-1.47, -0.75, 41.15], [-6.71, -9.98, 41.15], [-3.97, -0.74, 41.16], [-4.05, -2.31, 40.25], [-2.71, -0.03, 39.83], [-5.28, -1.61, 38.95], [-4.04, -3.72, 38.94], [-2.82, -1.61, 38.94], [-5.38, -0.03, 38.07], [-4.04, -2.31, 37.63], [-4.15, -0.74, 36.74], [-5.38, -3.18, 36.75], [-6.61, -9.84, 36.75], [-2.72, -0.04, 35.87], [-1.37, -2.31, 35.43], [-7.95, -10.71, 34.55], [-2.71, -1.44, 34.55], [-5.48, -10.71, 34.55], [-4.05, -2.31, 33.67], [-2.71, -0.04, 33.23], [-2.81, -3.01, 32.35], [-4.05, -0.9, 32.35], [-5.28, -3.01, 32.35], [-5.37, -0.06, 31.46], [-4.03, -2.32, 31.0], [-2.62, -1.58, 30.1], [-5.37, -1.46, 30.09], [-8.12, -10.7, 30.12], [-2.69, -0.03, 29.07], [-1.32, -2.29, 28.82], [-1.39, -0.73, 27.93], [-6.58, -9.87, 28.0], [-4.0, -0.64, 27.87], [-4.03, -2.3, 27.6], [-0.05, -0.02, 43.62], [-10.6, -10.63, 43.35], [-5.47, -10.57, 43.35], [-4.09, -8.49, 43.35], [-10.72, -9.13, 42.41], [-1.38, -2.31, 42.17], [-9.47, -9.85, 41.15], [-10.71, -7.71, 41.15], [-3.97, -9.84, 41.16], [-0.05, -0.04, 40.25], [-10.71, -9.13, 39.83], [-5.28, -10.71, 38.95], [-8.04, -1.44, 38.94], [-10.81, -10.71, 38.94], [-5.38, -9.13, 38.07], [-0.04, -0.04, 37.63], [-4.15, -9.84, 36.74], [-1.38, -0.9, 36.75], [-10.61, -7.56, 36.75], [-10.72, -9.14, 35.87], [-5.37, -0.03, 35.43], [-3.95, -8.43, 34.55], [-10.71, -10.54, 34.55], [-9.48, -8.43, 34.55], [-0.05, -0.03, 33.67], [-10.71, -9.14, 33.23], [-6.81, -0.74, 32.35], [-4.05, -10.0, 32.35], [-1.28, -0.74, 32.35], [-5.38, -9.14, 31.53], [-0.05, -0.08, 31.05], [-10.62, -10.73, 30.21], [-5.38, -10.56, 30.2], [-4.12, -8.38, 30.13], [-10.72, -9.23, 29.3], [-5.38, -0.01, 28.83], [-9.51, -9.76, 28.05], [-10.53, -7.27, 26.23], [-3.97, -9.59, 28.03], [-4.02, -11.21, 27.31], [-4.05, -6.85, 43.62], [-2.6, -6.08, 43.35], [-5.47, -6.01, 43.35], [-4.09, -3.94, 43.35], [-2.72, -4.58, 42.41], [-5.38, -9.13, 42.17], [-9.47, -5.3, 41.15], [-2.71, -3.16, 41.15], [-3.97, -5.29, 41.16], [-4.05, -6.86, 40.25], [-2.71, -4.58, 39.83], [-5.28, -6.16, 38.95], [-4.04, -8.27, 38.94], [-2.82, -6.16, 38.94], [-5.38, -4.58, 38.07], [-4.04, -6.86, 37.63], [-4.15, -5.29, 36.74], [-5.38, -7.73, 36.75], [-2.61, -3.01, 36.75], [-2.72, -4.59, 35.87], [-9.37, -6.86, 35.43], [-3.95, -3.88, 34.55], [-2.71, -5.99, 34.55], [-1.48, -3.88, 34.55], [-4.05, -6.86, 33.67], [-2.71, -4.59, 33.23], [-2.81, -7.56, 32.35], [-4.05, -5.45, 32.35], [-5.28, -7.56, 32.35], [-5.39, -4.57, 31.46], [-4.03, -6.83, 31.03], [-2.61, -6.19, 30.11], [-5.39, -6.03, 30.17], [-4.11, -3.9, 30.11], [-2.69, -4.62, 29.08], [-9.28, -6.83, 28.94], [-9.44, -5.41, 27.97], [-2.62, -3.15, 27.9], [-3.98, -5.46, 28.03], [-3.96, -6.35, 26.56], [-8.05, -9.12, 43.62], [-6.6, -8.36, 43.35], [-9.47, -8.29, 43.35], [-8.09, -6.22, 43.35], [-6.72, -6.86, 42.41], [-5.38, -0.03, 42.17], [-5.47, -7.58, 41.15], [-6.71, -5.43, 41.15], [-7.97, -7.57, 41.16], [-8.05, -9.14, 40.25], [-6.71, -6.86, 39.83], [-9.28, -8.43, 38.95], [-8.04, -10.54, 38.94], [-6.81, -8.43, 38.94], [-9.38, -6.86, 38.07], [-8.04, -9.14, 37.63], [-8.15, -7.56, 36.74], [-9.38, -10.0, 36.75], [-6.61, -5.29, 36.75], [-6.72, -6.86, 35.87], [-5.37, -9.13, 35.43], [-7.95, -6.16, 34.55], [-6.71, -8.27, 34.55], [-5.48, -6.16, 34.55], [-8.05, -9.13, 33.67], [-6.71, -6.86, 33.23], [-6.81, -9.84, 32.35], [-8.05, -7.73, 32.35], [-9.28, -9.84, 32.35], [-9.39, -6.85, 31.51], [-8.03, -9.15, 31.02], [-6.57, -8.38, 30.15], [-9.42, -8.27, 30.15], [-8.15, -6.15, 30.23], [-6.79, -6.79, 29.28], [-5.35, -9.2, 29.01], [-5.37, -7.24, 26.13], [-6.62, -5.52, 28.02], [-7.95, -7.59, 28.05], [-8.03, -9.19, 27.37], [-8.05, -4.57, 43.62], [-6.6, -3.81, 43.35], [-1.47, -3.74, 43.35], [-8.09, -1.67, 43.35], [-6.72, -2.31, 42.41], [-9.38, -6.86, 42.17], [-5.47, -3.03, 41.15], [-6.71, -0.88, 41.15], [-7.97, -3.02, 41.16], [-8.05, -4.59, 40.25], [-6.71, -2.31, 39.83], [-9.28, -3.88, 38.95], [-8.04, -5.99, 38.94], [-6.81, -3.88, 38.94], [-1.39, -2.31, 38.07], [-8.04, -4.59, 37.63], [-8.15, -3.01, 36.74], [-9.38, -5.45, 36.75], [-6.61, -0.74, 36.75], [-6.72, -2.31, 35.87], [-5.37, -4.58, 35.43], [-7.95, -1.61, 34.55], [-6.71, -3.72, 34.55], [-5.48, -1.61, 34.55], [-8.05, -4.58, 33.67], [-6.71, -2.31, 33.23], [-6.81, -5.29, 32.35], [-8.05, -3.18, 32.35], [-9.28, -5.29, 32.35], [-1.39, -2.32, 31.44], [-8.04, -4.53, 31.03], [-6.59, -3.87, 30.14], [-1.4, -3.74, 30.14], [-8.12, -1.63, 30.14], [-6.72, -2.31, 29.06], [-5.34, -4.64, 28.86], [-5.47, -3.12, 27.89], [-6.69, -0.79, 27.92], [-7.98, -3.05, 27.97], [-7.99, -4.67, 27.38]], "largest_force_eV_per_A": 0.024}, "notes_on_the_results": {"warnings": ["The joined cell has rearranged, moving an atom of O in Al₂O₃ by 1.9 Å, and another search could end elsewhere.", "The crystals have begun to react or mix, and the values include that. These atoms have lost at least half of their shortest bonds to their own crystal, and are bonded to the other: 2 O of Al₂O₃ (from Al to Al)."]}, "run_times": ["structure search with the learned potential PET-MAD and D3 (280 atoms): 707 s on 16 vCPUs (Intel Xeon).", "r²SCAN+rVV10 potentials and edges of a bulk crystal in our DFT code, 2 runs (4 to 10 atoms): 5 to 8 s each on 16 vCPUs (AMD EPYC).", "HSE06 band edges of a bulk crystal in our DFT code, 2 runs (4 to 10 atoms): 7 to 20 s each on 16 vCPUs (AMD EPYC, Intel Xeon).", "r²SCAN+rVV10 relaxation of a slab in our DFT code, 5 runs (80 to 280 atoms): 48 to 822 s each on 16 vCPUs (AMD EPYC).", "r²SCAN+rVV10 single point of a slab in our DFT code, 5 runs (80 to 280 atoms): 41 to 339 s each on 16 vCPUs (AMD EPYC, Intel Xeon)."]}